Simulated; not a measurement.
{"material": "P-42₁c Pd₄S(100) on R-3 CaPtF₆(01-12)", "family": "metals on semiconductors and insulators", "design": {"substrate": "CaPtF6", "film": "Pd4S", "fit": 1}, "method": "One abrupt interface between two stoichiometric slabs in vacuum, at 0 K, with the film strained to the substrate. Indices are on the axes of each space group's standard setting. Each crystal was relaxed beforehand in r²SCAN+rVV10 in VASP. The learned potential PET-MAD ranked its faces and endings, and with D3 chose the arrangement, and but for magnetic metals and some other magnets set the film's thinning and inner displacements and each slab's far face, which DFT holds as they are. r²SCAN+rVV10 in our DFT code (PAW, 480 eV, dipole correction) relaxed up to 6 Å on each side of the interface, and the same atoms of each slab alone, for up to three pairs of endings. The values are those of the pair with the highest work of separation less the cost of its two cuts, which is the potential's less what the bare slabs gain in DFT. Band edges are those of the unstrained bulk crystals in HSE06, plus any spin–orbit shift from r²SCAN in VASP, lined up by the atoms' potentials in each slab's middle, and followed to the interface along any field there.", "check_against_measurements": {"summary": "The barriers were compared with published measurements on 249 pairs, whatever face was measured and with a pair's two barriers related by its measured gap, and were 0.45 eV off for electrons and 0.53 for holes (root mean square), with the largest misses on wide gaps. Their differences between two substrates under one metal beat predicting none, though for electrons only narrowly without the gaps of over 5 eV, but those between two metals on one substrate didn't: they were 0.44 eV off against 0.38, though 70% of those measured at 0.2 eV or more had the right sign. The works were compared with those of 62 pairs, mostly from liquid drops on ceramics or glass and then raised by 28% (the median by which the solid metals' calculated surface energies exceed their liquids' measured surface tensions), and were 0.76 J/m² too high on average, most of all on nitrides, SiC and diamond, and their differences were worse than predicting none (1.04 against 0.54 J/m²). The dipole is unchecked. Where two metals' barriers were calculated to differ by 0.65 eV or more, the measured difference was typically a third of that, so a ranking of metals is the calculation's, and may not hold in real contacts. The 25 electron barriers that were calculated at 0.6 eV or less, with 1.5 eV or more for holes, were 0.5 eV too low on average. About a fifth of the library was added after this comparison: most of its magnets, ordered alloys and semimetals, every crystal of over 24 atoms, and those with Pr, Nd or a noble gas. Eleven electron barriers with those metals, seven of them Cr's, were then 0.77 eV off, or 0.43 without Cr on BN, which was 2.2 eV too low. Three more were stopped unfinished.", "properties": {"electron barrier": {"bar": "missed, with an error in a change of substrate of 0.63 eV, against a bar of 0.40 and 1.31 for predicting no change", "least_change_taken_as_resolved": "0.65 eV"}, "hole barrier": {"bar": "missed, with an error in a change of substrate of 0.80 eV, against a bar of 0.40 and 1.71 for predicting no change", "least_change_taken_as_resolved": "0.8 eV"}}, "failed": {"a barrier's change between two metals on one substrate": "an error of 0.44 eV, against a bar of 0.40 and 0.38 for predicting no change", "work of separation": "an error in a change of 1.04 J/m², against a bar of 0.45 and 0.54 for predicting no change"}}, "known_limit": "Against measurements of liquid metals on crystals with a gap, this method's works of separation did worse than predicting no change. They are those of ideal, clean faces, and can be many times the measured ones, above all on diamond, SiC and nitrides. Our DFT code often warns that a k-mesh, which is shifted off Γ, lacks the crystal's symmetry. For 107 bulk crystals with that warning, the HSE06 gaps were within 0.1 eV of VASP's. Its effect on the slabs is untested.", "warnings": ["Nothing tests how far the two crystals would react in time, or whether this interface could be grown. Other faces, endings or oxygen contents can give very different values."], "caution": "Some of these results are doubtful; see the notes after them.", "substrate": {"formula": "CaPtF6", "space_group": "R-3", "lattice_lengths_A": [5.068, 5.068, 14.946], "face": "(01-12)", "cells_in_the_ending": 1, "outer_planes_before_relaxing": "F, F₂ at 1.1 Å, CaPt at 1.7 Å, F₂ at 2.4 Å", "on_the_relaxed_bare_face": "each element's outermost atom lies at a depth of 0.0 Å for F, 1.7 Å for Pt and 1.7 Å for Ca", "hse06_gap_eV": 4.65, "r2scan_rvv10_gap_without_spin_orbit_coupling_eV": 3.16, "spin_orbit_coupling_included": true, "bare_ionisation_energy_eV": 9.43, "bare_electron_affinity_eV": 4.78}, "film": {"formula": "Pd4S", "space_group": "P-42_1c", "lattice_lengths_A": [5.136, 5.136, 5.599], "face": "(100)", "cells_in_the_ending": 1, "outer_planes_before_relaxing": "Pd, Pd₂ at 0.5 Å, Pd at 1.1 Å, S at 1.8 Å", "on_the_relaxed_bare_face": "each element's outermost atom lies at a depth of 0.0 Å for Pd and 1.2 Å for S", "note": "The lattice lengths are the unstrained crystal's, and the bare levels the strained film's.", "bare_work_function_eV": 4.93}, "fit": "1 cell of Pd₄S(100) on 1 of CaPtF₆(01-12), with [010] along [2-1-10], in 29.3 Å² and 65 atoms; the film is strained by +3.2% and −1.3% in the plane and −0.9% along its normal", "values": {"electron_barrier_eV": 0.87, "hole_barrier_eV": 3.78, "work_of_separation_J_per_m2": 0.59, "shortest_distance_across_A": 2.24, "interface_dipole_eV": -0.72}, "standard_errors": {}, "definitions": {"electron_barrier_eV": "The substrate's conduction edge less the Fermi level.", "hole_barrier_eV": "The Fermi level less the substrate's valence edge.", "work_of_separation_J_per_m2": "The energy to part the interface into two relaxed slabs, with the film still strained.", "shortest_distance_across_A": "The shortest distance between an atom of the substrate and one of the film.", "interface_dipole_eV": "How far joining raises the film's levels against the substrate's, from where a common vacuum level puts them."}, "search": ["the learned potential PET-MAD, with D3's dispersion, relaxed 64 placings of 2 pairs of endings, and has a work of separation of 0.99 J/m² for this one", "CaPtF₆ ends, before relaxing and in one cell of its face, in F, F₂ at 1.1 Å, CaPt at 1.7 Å, F₂ at 2.4 Å", "Pd₄S ends, before relaxing and in one cell of its face, in Pd, Pd₂ at 0.5 Å, Pd at 1.1 Å, S at 1.8 Å"], "other_endings": ["in the same DFT with Pd₄S ending in S, Pd at 0.8 Å, Pd₂ at 1.3 Å, Pd at 1.8 Å, which ranks 0.02 J/m² behind: electron barrier 0.93 eV, hole barrier 3.71 eV, dipole −0.33 eV and work of separation 0.55 J/m², with a bare work function of 5.39 eV for Pd₄S and Pd–F nearest across (its joined cell's furthest atom, of F, moved 0.35 Å; less sure, for a slab that may have changed form)"], "bonding": "shortest distance across 2.24 Å (Pd–F, the film's atom first); contacts within 1.17 times their covalent radii and 0.7 Å of both atoms' shortest: Pd–F 3.4 per nm² at 2.24 Å", "structure": {"cell_A": [[5.068, 0.0, 0.0], [0.0, 5.777, 0.0], [0.0, 0.0, 44.8]], "symbols": "F F F Ca Pt F F F F F F Ca Pt F F F F F F Ca Pt F F F F F F Ca Pt F F F F F F Ca Pt F F F S Pd Pd Pd Pd S Pd Pd Pd Pd S Pd Pd Pd Pd S Pd Pd Pd Pd S Pd Pd Pd Pd", "substrate_atoms": 40, "positions_from_the_learned_potential_A": [[3.46, 0.22, 6.54], [1.07, 0.81, 7.61], [1.88, 3.91, 7.56], [0.14, 2.68, 8.33], [2.62, 5.6, 8.21], [3.35, 1.51, 8.85], [4.18, 4.61, 8.79], [1.78, 5.18, 9.95], [0.89, 2.33, 10.37], [3.52, 2.97, 11.4], [4.36, 0.3, 11.44], [2.53, 4.89, 12.07], [0.0, 2.0, 12.07], [0.71, 3.7, 12.69], [1.56, 1.04, 12.73], [4.21, 1.67, 13.78], [3.39, 4.55, 14.13], [0.97, 5.18, 15.19], [1.83, 2.52, 15.23], [0.0, 1.33, 15.85], [2.53, 4.22, 15.85], [3.24, 0.15, 16.47], [4.1, 3.27, 16.51], [1.68, 3.89, 17.57], [0.86, 1.0, 17.92], [3.5, 1.62, 18.98], [4.36, 4.74, 19.02], [2.54, 3.55, 19.6], [5.05, 0.66, 19.62], [0.76, 2.33, 20.31], [1.43, 5.41, 20.51], [4.06, 0.34, 21.28], [3.65, 3.23, 21.74], [1.5, 3.79, 23.22], [2.29, 1.1, 23.05], [0.45, 5.68, 22.84], [3.12, 2.77, 23.57], [3.98, 4.47, 24.18], [4.72, 1.7, 24.01], [2.55, 2.4, 25.41], [1.57, 5.54, 38.26], [2.7, 3.68, 37.35], [3.34, 0.74, 37.19], [0.81, 1.64, 37.03], [0.17, 4.56, 36.71], [4.12, 2.61, 35.91], [2.4, 5.0, 35.01], [2.24, 2.1, 34.66], [4.75, 0.79, 34.47], [4.98, 3.71, 34.04], [1.34, 5.68, 33.17], [2.66, 3.74, 32.5], [3.08, 0.85, 32.07], [0.55, 1.94, 31.91], [0.08, 4.75, 31.46], [3.84, 2.83, 30.76], [2.13, 5.43, 29.76], [1.91, 2.59, 29.61], [4.6, 1.0, 29.48], [4.5, 3.96, 28.86], [0.89, 5.76, 27.82], [2.18, 3.99, 27.21], [2.85, 1.07, 27.38], [0.22, 2.09, 27.0], [4.66, 4.86, 26.28]], "relaxed_positions_A": [[3.46, 0.22, 6.54], [1.07, 0.81, 7.61], [1.88, 3.91, 7.56], [0.14, 2.68, 8.33], [2.62, 5.6, 8.21], [3.35, 1.51, 8.85], [4.18, 4.61, 8.79], [1.78, 5.18, 9.95], [0.89, 2.33, 10.37], [3.52, 2.97, 11.4], [4.36, 0.3, 11.44], [2.53, 4.89, 12.07], [0.0, 2.0, 12.07], [0.71, 3.7, 12.69], [1.56, 1.04, 12.73], [4.21, 1.67, 13.78], [3.39, 4.55, 14.13], [0.97, 5.18, 15.19], [1.83, 2.52, 15.23], [0.0, 1.33, 15.85], [2.53, 4.22, 15.85], [3.24, 0.15, 16.47], [4.1, 3.27, 16.51], [1.68, 3.89, 17.57], [0.86, 1.0, 17.92], [3.5, 1.62, 18.98], [4.36, 4.74, 19.02], [2.57, 3.54, 19.68], [5.07, 0.66, 19.63], [0.78, 2.32, 20.29], [1.47, 5.39, 20.51], [4.13, 0.35, 21.3], [3.67, 3.3, 21.67], [1.49, 3.74, 23.14], [2.29, 1.06, 22.97], [0.44, 5.65, 22.95], [3.12, 2.75, 23.54], [3.96, 4.46, 24.2], [4.73, 1.73, 23.97], [2.53, 2.3, 25.36], [1.46, 5.63, 38.25], [2.6, 3.77, 37.35], [3.24, 0.83, 37.18], [0.71, 1.73, 37.03], [0.07, 4.65, 36.71], [4.02, 2.7, 35.9], [2.3, 5.09, 35.01], [2.14, 2.19, 34.65], [4.65, 0.88, 34.47], [4.88, 3.81, 34.04], [1.24, 5.77, 33.16], [2.56, 3.84, 32.49], [2.98, 0.95, 32.07], [0.45, 2.03, 31.9], [-0.03, 4.84, 31.47], [3.74, 2.89, 30.76], [2.1, 5.38, 29.8], [1.85, 2.52, 29.56], [4.54, 1.03, 29.49], [4.5, 3.96, 28.87], [0.84, 5.73, 27.88], [2.16, 3.99, 27.21], [2.78, 1.02, 27.35], [0.19, 2.06, 27.03], [4.66, 4.86, 26.29]], "largest_force_eV_per_A": 0.067}, "notes_on_the_results": {"warnings": ["In the joined cell, through much of the slab of Pd₄S, some distances between neighbours have changed by about 0.4 Å beyond any strain, so it may no longer have the structure that is named."]}, "run_times": ["structure search with the learned potential PET-MAD and D3 (65 atoms): 236 s on 16 vCPUs (AMD EPYC).", "r²SCAN+rVV10 potentials and edges of a bulk crystal in our DFT code (8 atoms): 10 s on 16 vCPUs (Intel Xeon).", "HSE06 band edges of a bulk crystal in our DFT code (8 atoms): 7 s on 16 vCPUs (AMD EPYC).", "r²SCAN+rVV10 relaxation of a slab in our DFT code, 5 runs (25 to 65 atoms): 66 to 463 s each on 16 vCPUs (AMD EPYC, Intel Xeon).", "r²SCAN+rVV10 single point of a slab in our DFT code, 5 runs (25 to 65 atoms): 59 to 205 s each on 16 vCPUs (Intel Xeon)."]}